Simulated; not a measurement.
{"formula": "Cs3Sb2Br9", "space_group": "P-3m1", "property": "Bader charges", "method": {"name": "r²SCAN+rVV10, with Bader's analysis of the density", "program": "our DFT code", "known_error": "In our tests on over 100 crystals, our DFT code's and VASP's mean charges of an element differed by 0.01 e in the median, and by about 0.3 e at most, in perchlorates, where our DFT code's match a calculation with all the electrons."}, "notes": ["Sites are numbered by element in the order of the structure's list, and are given only where an element's atoms differ by 0.05 e or more.", "A Bader charge is not an oxidation state: in a salt it's usually smaller, and in an alloy it also counts how the atoms share the space.", "Our own script averages the atoms' charges, and gives any maximum of the density on a bond between two like atoms of a non-metal or metalloid to those atoms.", "The values leave out spin–orbit coupling.", "The remaining notes are on the crystal's structure and ground state.", "The gap of a halide in r²SCAN+rVV10 is typically 25 to 35% too narrow, by our tests.", "With spin–orbit coupling a gap in r²SCAN+rVV10 is usually too narrow, so it needn't be nearer the real one than the gap without."], "structure": {"cell": {"a": 7.829, "c": 9.668}, "sites": [["Cs", "1a", 0, 0, 0], ["Cs", "2d", "1/3", "2/3", 0.3305], ["Sb", "2d", "1/3", "2/3", 0.8087], ["Br", "3e", 0.5, 0, 0], ["Br", "6i", 0.1676, 0.8324, 0.6602]], "relaxed_in": "r²SCAN+rVV10", "starting_structure": "a guess, made by putting other elements into another crystal's structure, and relaxing or resizing it with learned potentials"}, "values": {"mean_charges_e": {"Cs": 0.87, "Sb": 1.4, "Br": -0.6}, "charges_of_unlike_sites_e": {"Br1": -0.65, "Br2": -0.58}, "mean_basin_volumes_Å3": {"Cs": 40.0, "Sb": 19.9, "Br": 39.2}}, "ground_state": {"method": "r²SCAN+rVV10", "program": "our DFT code", "energy_above_hull_meV_per_atom": 0, "magnetic_order": "none"}, "notes_on_the_results": {"notes": ["The remaining notes are on the crystal's structure and ground state.", "The crystal's relaxation began in space group C2/m with 14 atoms in the primitive cell, and ended within 0.03 Å of the higher symmetry of space group P-3m1."]}, "run_times": {"this_property": ["Our DFT code, r²SCAN+rVV10 single point with Bader charges (14 atoms, 90 k-points): 7 s on 16 vCPUs (AMD EPYC)."]}}